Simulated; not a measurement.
{"material": "P6₃mc ZnO(10-10) on Pnma GdScO₃(110)", "family": "junctions of semiconductors and insulators", "design": {"substrate": "GdScO3", "film": "ZnO", "fit": 1}, "method": "One abrupt interface between two stoichiometric slabs in vacuum, at 0 K, with the film strained to the substrate. Indices are on the axes of each space group's standard setting. Each crystal was relaxed beforehand in r²SCAN+rVV10 in VASP. The learned potential PET-MAD ranked its faces and endings, and with D3 chose the arrangement, and but for magnetic metals and some other magnets set the film's thinning and inner displacements and each slab's far face, which DFT holds as they are. r²SCAN+rVV10 in our DFT code (PAW, 480 eV, dipole correction) relaxed up to 6 Å on each side of the interface, and the same atoms of each slab alone, for up to three pairs of endings. The values are those of the pair with the highest work of separation less the cost of its two cuts, which is the potential's less what the bare slabs gain in DFT. Band edges are those of the unstrained bulk crystals in HSE06, plus any spin–orbit shift from r²SCAN in VASP, lined up by the atoms' potentials in each slab's middle, and followed to the interface along any field there.", "check_against_measurements": {"summary": "The valence offsets were compared with published measurements on 103 pairs, whatever face was measured, and the conduction offsets on 40, many of them derived from measured gaps. They were 0.91 and 0.93 eV off (root mean square). Half of the valence offsets were within 0.38 eV, but 19 missed by over 1 eV, and the worst by 3.9 eV. Sorted afterwards, those with a face that is said to be made neutral by a partly filled plane, or with a warning of a field, did no better than predicting no change, and those with a gap of over 6 eV were about 1.2 eV off. The work and the dipole are unchecked. About a fifth of the library was added after this comparison: most of its magnets, ordered alloys and semimetals, every crystal of over 24 atoms, and those with Pr, Nd or a noble gas.", "properties": {"valence offset": {"bar": "missed, with a mean error in a change of 0.92 eV, against a bar of 0.35 and 1.76 for predicting no change", "least_change_taken_as_resolved": "0.95 eV"}, "conduction offset": {"bar": "missed, with a mean error in a change of 0.70 eV, against a bar of 0.35 and 1.42 for predicting no change", "least_change_taken_as_resolved": "0.95 eV"}}}, "known_limit": "Where our DFT code holds a lanthanide's 4f shell in the core, it uses pslibrary's PAW files with an added f projector. That projector was set by agreement with VASP, so a repeat in VASP isn't wholly independent.", "warnings": ["The 4f electrons of Gd are held in the core, as for a trivalent atom, by pslibrary's PAW files with an added f projector that was set by agreement with VASP.", "Nothing tests how far the two crystals would react in time, or whether this interface could be grown. Other faces, endings or oxygen contents can give very different values."], "caution": "Some of these results are doubtful; see the notes after them.", "substrate": {"formula": "GdScO3", "space_group": "Pnma", "lattice_lengths_A": [5.74, 7.91, 5.451], "face": "(110)", "cells_in_the_ending": 1, "outer_planes_before_relaxing": "O₂, GdO at 0.7 Å, Sc₂ at 1.4 Å, GdO at 2.1 Å (the cut goes through a plane of GdO₃, and leaves it partly filled, with O₂)", "on_the_relaxed_bare_face": "each element's outermost atom lies at a depth of 0.0 Å for O, 0.5 Å for Gd and 1.2 Å for Sc", "hse06_gap_eV": 6.28, "r2scan_rvv10_gap_without_spin_orbit_coupling_eV": 5.03, "spin_orbit_coupling_included": true, "bare_ionisation_energy_eV": 7.43, "bare_electron_affinity_eV": 1.14}, "film": {"formula": "ZnO", "space_group": "P6_3mc", "lattice_lengths_A": [3.232, 3.232, 5.202], "face": "(10-10)", "cells_in_the_ending": 1, "outer_planes_before_relaxing": "ZnO, ZnO at 0.9 Å, ZnO at 2.8 Å", "on_the_relaxed_bare_face": "each element's outermost atom lies at a depth of 0.0 Å for O and 0.3 Å for Zn", "note": "The lattice lengths are the unstrained crystal's, and the bare levels the strained film's.", "hse06_gap_eV": 2.52, "r2scan_rvv10_gap_without_spin_orbit_coupling_eV": 1.19, "spin_orbit_coupling_included": true, "bare_ionisation_energy_eV": 7.01, "bare_electron_affinity_eV": 4.49}, "fit": "3 cells of ZnO(10-10) on 1 of GdScO₃(110), with [0001] along [001], in 53.3 Å² and 176 atoms; the film is strained by +4.8% and +0.8% in the plane and −2.8% along its normal", "values": {"valence_offset_eV": 1.08, "conduction_offset_eV": -2.68, "work_of_separation_J_per_m2": 1.52, "shortest_distance_across_A": 1.98, "interface_dipole_eV": 0.66, "alignment": "straddling (type I), with the lower conduction edge in ZnO and the higher valence edge in ZnO"}, "standard_errors": {"work_of_separation_J_per_m2": 0.09, "valence_offset_eV": 0.65, "conduction_offset_eV": 0.65, "interface_dipole_eV": 0.2, "shortest_distance_across_A": 0.04}, "definitions": {"valence_offset_eV": "The film's valence edge less the substrate's.", "conduction_offset_eV": "The film's conduction edge less the substrate's.", "work_of_separation_J_per_m2": "The energy to part the interface into two relaxed slabs, with the film still strained.", "shortest_distance_across_A": "The shortest distance between an atom of the substrate and one of the film.", "interface_dipole_eV": "How far joining raises the film's levels against the substrate's, from where a common vacuum level puts them.", "standard_errors": "Rough allowances for tied endings, a field in a slab, charge in r²SCAN's bands or a semimetal's gap on the k-mesh. They aren't statistical, and leave out the method's own error."}, "search": ["the learned potential PET-MAD, with D3's dispersion, relaxed 32 placings of 2 pairs of endings, and has a work of separation of 1.57 J/m² for this one", "GdScO₃ ends, before relaxing and in one cell of its face, in O₂, GdO at 0.7 Å, Sc₂ at 1.4 Å, GdO at 2.1 Å (the cut goes through a plane of GdO₃, and leaves it partly filled, with O₂)", "ZnO ends, before relaxing and in one cell of its face, in ZnO, ZnO at 0.9 Å, ZnO at 2.8 Å", "the potential has no spin, and was given Y in place of Gd"], "other_endings": ["in the same DFT with GdScO₃ ending in Gd, O₂ at 0.4 Å, O at 0.9 Å, Sc₂ at 1.5 Å (the cut goes through a plane of GdO₄, and leaves it partly filled, with O₂), which ranks 0.07 J/m² behind: valence offset −0.23 eV, conduction offset −3.99 eV, dipole +1.05 eV and work of separation 1.35 J/m², with a bare ionisation energy of 5.73 eV for GdScO₃ and Zn–O nearest across (its joined cell's furthest atom, of O, moved 0.79 Å)", "another pair of endings ties with the first, in this ranking or in the potential's alone, so its values could have come first"], "bonding": "shortest distance across 1.98 Å (Zn–O, the film's atom first); contacts within 1.17 times their covalent radii and 0.7 Å of both atoms' shortest: Zn–O 5.6 per nm² at 1.98–2.12 Å, O–Sc 1.9 per nm² at 2.11 Å, O–Gd 1.9 per nm² at 2.18 Å", "structure": {"cell_A": [[5.451, 0.0, 0.0], [0.0, 9.773, 0.0], [0.0, 0.0, 53.76]], "symbols": "O O Gd O Sc Sc O Gd O O O O Gd O Sc Sc O Gd O O O O Gd O Sc Sc O Gd O O O O Gd O Sc Sc O Gd O O O O Gd O Sc Sc O Gd O O O O Gd O Sc Sc O Gd O O O O Gd O Sc Sc O Gd O O O O Gd O Sc Sc O Gd O O Zn O Zn O Zn O Zn O Zn O Zn O Zn O Zn O Zn O Zn O Zn O Zn O Zn O Zn O Zn O Zn O Zn O Zn O Zn O Zn O Zn O Zn O Zn O Zn O Zn O Zn O Zn O Zn O Zn O Zn O Zn O Zn O Zn O Zn O Zn O Zn O Zn O Zn O Zn O Zn O Zn O Zn O Zn O Zn O Zn O Zn O Zn O Zn O", "substrate_atoms": 80, "positions_from_the_learned_potential_A": [[0.71, 5.68, 7.04], [3.46, 7.31, 7.57], [2.66, 5.28, 7.6], [3.91, 3.26, 7.75], [2.58, 2.1, 8.58], [5.28, 6.84, 8.29], [1.36, 0.52, 8.79], [2.69, 8.53, 9.26], [1.79, 3.82, 9.25], [4.29, 5.5, 9.51], [1.56, 6.65, 9.62], [4.81, 8.36, 9.78], [5.11, 3.49, 9.66], [3.84, 1.46, 9.99], [0.12, 0.34, 10.53], [2.61, 5.22, 10.71], [1.7, 9.03, 11.27], [0.07, 7.07, 11.51], [0.76, 2.15, 11.42], [3.74, 3.74, 11.71], [1.03, 5.05, 11.95], [3.4, 6.63, 12.05], [2.86, 1.69, 12.09], [4.42, 9.54, 12.34], [2.73, 8.43, 12.93], [0.0, 3.54, 12.93], [1.04, 7.36, 13.53], [2.63, 5.35, 13.8], [2.05, 0.43, 13.85], [4.41, 2.1, 14.05], [1.68, 3.3, 14.13], [4.77, 4.97, 14.33], [5.35, 0.05, 14.38], [3.77, 7.81, 14.65], [0.0, 6.74, 15.25], [2.73, 1.86, 15.25], [1.68, 5.67, 15.85], [0.1, 3.67, 16.12], [0.68, 8.52, 16.17], [3.77, 0.41, 16.37], [1.04, 1.62, 16.45], [3.41, 3.28, 16.66], [2.83, 8.13, 16.7], [4.41, 6.13, 16.97], [2.73, 5.06, 17.58], [0.0, 0.17, 17.58], [1.04, 3.99, 18.18], [2.63, 1.98, 18.45], [2.05, 6.83, 18.49], [4.41, 8.5, 18.7], [1.68, 9.7, 18.78], [4.77, 1.6, 18.98], [5.35, 6.45, 19.03], [3.77, 4.44, 19.3], [0.0, 3.37, 19.9], [2.73, 8.26, 19.9], [1.7, 2.28, 20.48], [0.12, 0.37, 20.81], [0.68, 5.2, 20.76], [3.76, 6.76, 20.92], [1.01, 8.1, 21.14], [3.44, 9.66, 21.37], [2.8, 4.73, 21.25], [4.46, 2.76, 21.59], [2.82, 1.68, 22.3], [5.38, 6.6, 22.13], [1.07, 0.66, 22.95], [2.45, 8.4, 23.13], [2.07, 3.46, 22.98], [4.42, 5.09, 23.28], [1.63, 6.34, 23.28], [4.59, 8.01, 23.65], [5.44, 3.09, 23.64], [4.0, 1.38, 23.99], [5.25, 9.68, 24.59], [2.61, 4.96, 24.36], [1.48, 8.59, 25.08], [5.4, 6.44, 25.18], [0.96, 4.39, 25.25], [3.33, 6.14, 25.74], [4.15, 3.03, 46.45], [2.32, 3.02, 46.72], [1.61, 4.65, 46.02], [5.05, 4.66, 45.94], [4.31, 4.65, 44.03], [2.34, 4.65, 44.08], [1.62, 3.02, 43.23], [5.07, 3.03, 43.22], [4.33, 3.02, 41.38], [2.33, 3.02, 41.37], [1.61, 4.65, 40.49], [5.06, 4.65, 40.5], [4.33, 4.65, 38.66], [2.33, 4.65, 38.64], [1.61, 3.02, 37.77], [5.06, 3.02, 37.78], [4.33, 3.02, 35.93], [2.33, 3.02, 35.92], [1.61, 4.65, 35.05], [5.06, 4.65, 35.06], [4.33, 4.65, 33.21], [2.33, 4.65, 33.2], [1.61, 3.02, 32.33], [5.06, 3.02, 32.34], [4.33, 2.98, 30.48], [2.33, 2.95, 30.49], [1.57, 1.39, 29.51], [5.01, 1.38, 29.5], [4.47, 4.61, 27.77], [2.47, 4.49, 27.93], [1.4, 3.15, 26.96], [4.93, 2.97, 26.83], [4.15, 6.29, 46.45], [2.32, 6.28, 46.72], [1.61, 7.91, 46.02], [5.05, 7.91, 45.94], [4.31, 7.91, 44.03], [2.34, 7.91, 44.08], [1.62, 6.28, 43.23], [5.07, 6.28, 43.22], [4.33, 6.28, 41.38], [2.33, 6.28, 41.37], [1.61, 7.91, 40.49], [5.06, 7.91, 40.5], [4.33, 7.91, 38.66], [2.33, 7.91, 38.64], [1.61, 6.28, 37.77], [5.06, 6.28, 37.78], [4.33, 6.28, 35.93], [2.33, 6.28, 35.92], [1.61, 7.91, 35.05], [5.06, 7.91, 35.06], [4.33, 7.91, 33.21], [2.33, 7.91, 33.2], [1.61, 6.28, 32.33], [5.06, 6.28, 32.34], [4.37, 6.28, 30.48], [2.37, 6.28, 30.49], [1.62, 4.61, 29.71], [5.09, 4.62, 29.67], [4.52, 8.01, 27.84], [2.54, 8.05, 27.94], [2.09, 6.28, 27.28], [0.1, 6.36, 27.33], [4.15, 9.54, 46.45], [2.32, 9.54, 46.72], [1.61, 1.4, 46.02], [5.05, 1.4, 45.94], [4.31, 1.4, 44.03], [2.34, 1.39, 44.08], [1.62, 9.54, 43.23], [5.07, 9.54, 43.22], [4.33, 9.54, 41.38], [2.33, 9.54, 41.37], [1.61, 1.39, 40.49], [5.06, 1.39, 40.5], [4.33, 1.39, 38.66], [2.33, 1.39, 38.64], [1.61, 9.53, 37.77], [5.06, 9.54, 37.78], [4.33, 9.54, 35.93], [2.33, 9.54, 35.92], [1.61, 1.39, 35.05], [5.06, 1.39, 35.06], [4.33, 1.39, 33.21], [2.33, 1.39, 33.2], [1.61, 9.53, 32.33], [5.06, 9.54, 32.34], [4.32, 9.59, 30.5], [2.33, 9.62, 30.49], [1.65, 7.95, 29.71], [5.12, 7.96, 29.71], [4.22, 1.39, 27.62], [2.2, 1.39, 27.57], [1.67, 9.43, 26.85], [4.99, 9.55, 26.67]], "relaxed_positions_A": [[0.71, 5.68, 7.04], [3.46, 7.31, 7.57], [2.66, 5.28, 7.6], [3.91, 3.26, 7.75], [2.58, 2.1, 8.58], [5.28, 6.84, 8.29], [1.36, 0.52, 8.79], [2.69, 8.53, 9.26], [1.79, 3.82, 9.25], [4.29, 5.5, 9.51], [1.56, 6.65, 9.62], [4.81, 8.36, 9.78], [5.11, 3.49, 9.66], [3.84, 1.46, 9.99], [0.12, 0.34, 10.53], [2.61, 5.22, 10.71], [1.7, 9.03, 11.27], [0.07, 7.07, 11.51], [0.76, 2.15, 11.42], [3.74, 3.74, 11.71], [1.03, 5.05, 11.95], [3.4, 6.63, 12.05], [2.86, 1.69, 12.09], [4.42, 9.54, 12.34], [2.73, 8.43, 12.93], [0.0, 3.54, 12.93], [1.04, 7.36, 13.53], [2.63, 5.35, 13.8], [2.05, 0.43, 13.85], [4.41, 2.1, 14.05], [1.68, 3.3, 14.13], [4.77, 4.97, 14.33], [5.35, 0.05, 14.38], [3.77, 7.81, 14.65], [0.0, 6.74, 15.25], [2.73, 1.86, 15.25], [1.68, 5.67, 15.85], [0.1, 3.67, 16.12], [0.68, 8.52, 16.17], [3.77, 0.41, 16.37], [1.04, 1.62, 16.45], [3.41, 3.28, 16.66], [2.83, 8.13, 16.7], [4.41, 6.13, 16.97], [2.73, 5.06, 17.58], [0.0, 0.17, 17.58], [1.04, 3.99, 18.18], [2.63, 1.98, 18.45], [2.05, 6.83, 18.49], [4.41, 8.5, 18.7], [1.68, 9.7, 18.78], [4.77, 1.6, 18.98], [5.35, 6.45, 19.03], [3.77, 4.44, 19.3], [0.0, 3.37, 19.9], [2.73, 8.26, 19.9], [1.7, 2.31, 20.52], [0.11, 0.37, 20.83], [0.65, 5.16, 20.8], [3.75, 6.78, 20.95], [1.02, 8.06, 21.13], [3.4, 9.67, 21.34], [2.79, 4.72, 21.29], [4.46, 2.73, 21.6], [2.82, 1.67, 22.31], [5.38, 6.58, 22.14], [1.08, 0.66, 23.0], [2.46, 8.39, 23.14], [2.11, 3.43, 23.05], [4.43, 5.08, 23.32], [1.65, 6.29, 23.27], [4.63, 8.01, 23.64], [5.45, 3.05, 23.68], [3.98, 1.29, 23.99], [5.26, 9.66, 24.61], [2.64, 4.95, 24.4], [1.47, 8.54, 25.12], [5.43, 6.45, 25.22], [0.98, 4.38, 25.3], [3.31, 6.16, 25.77], [4.17, 3.03, 46.48], [2.35, 3.03, 46.76], [1.63, 4.65, 46.06], [5.08, 4.66, 45.97], [4.34, 4.66, 44.06], [2.36, 4.65, 44.11], [1.65, 3.02, 43.27], [5.09, 3.03, 43.26], [4.36, 3.02, 41.41], [2.35, 3.02, 41.4], [1.63, 4.65, 40.53], [5.08, 4.65, 40.54], [4.36, 4.65, 38.69], [2.35, 4.65, 38.68], [1.63, 3.02, 37.81], [5.08, 3.02, 37.82], [4.36, 3.02, 35.97], [2.35, 3.02, 35.96], [1.63, 4.65, 35.08], [5.08, 4.65, 35.1], [4.36, 4.65, 33.25], [2.35, 4.65, 33.24], [1.63, 3.02, 32.36], [5.08, 3.02, 32.37], [4.34, 2.97, 30.52], [2.34, 2.94, 30.52], [1.57, 1.39, 29.53], [5.02, 1.38, 29.53], [4.48, 4.59, 27.81], [2.48, 4.49, 27.97], [1.4, 3.16, 26.98], [4.93, 2.96, 26.84], [4.17, 6.29, 46.48], [2.35, 6.28, 46.76], [1.63, 7.91, 46.06], [5.08, 7.92, 45.97], [4.34, 7.91, 44.06], [2.36, 7.91, 44.11], [1.65, 6.28, 43.27], [5.09, 6.28, 43.26], [4.36, 6.28, 41.41], [2.35, 6.28, 41.4], [1.63, 7.91, 40.53], [5.08, 7.91, 40.54], [4.36, 7.91, 38.69], [2.35, 7.91, 38.68], [1.63, 6.28, 37.81], [5.08, 6.28, 37.82], [4.36, 6.28, 35.97], [2.35, 6.28, 35.96], [1.63, 7.91, 35.08], [5.08, 7.91, 35.1], [4.36, 7.91, 33.25], [2.35, 7.91, 33.24], [1.63, 6.28, 32.36], [5.08, 6.28, 32.37], [4.39, 6.28, 30.52], [2.38, 6.28, 30.52], [1.63, 4.61, 29.75], [5.1, 4.61, 29.71], [4.53, 8.0, 27.89], [2.55, 8.05, 27.99], [2.11, 6.28, 27.34], [0.1, 6.35, 27.39], [4.17, 9.54, 46.48], [2.35, 9.54, 46.76], [1.63, 1.4, 46.06], [5.08, 1.4, 45.97], [4.34, 1.4, 44.06], [2.36, 1.4, 44.11], [1.65, 9.54, 43.27], [5.09, 9.54, 43.26], [4.36, 9.54, 41.41], [2.35, 9.54, 41.4], [1.63, 1.39, 40.53], [5.08, 1.4, 40.54], [4.36, 1.39, 38.69], [2.35, 1.39, 38.68], [1.63, 9.54, 37.81], [5.08, 9.54, 37.82], [4.36, 9.54, 35.97], [2.35, 9.54, 35.96], [1.63, 1.39, 35.08], [5.08, 1.4, 35.1], [4.36, 1.39, 33.25], [2.35, 1.39, 33.24], [1.63, 9.54, 32.36], [5.08, 9.54, 32.37], [4.33, 9.6, 30.54], [2.34, 9.62, 30.52], [1.65, 7.95, 29.76], [5.13, 7.97, 29.76], [4.22, 1.38, 27.65], [2.2, 1.4, 27.59], [1.67, 9.42, 26.88], [5.0, 9.54, 26.7]], "largest_force_eV_per_A": 0.045}, "notes_on_the_results": {"warnings": ["GdScO₃'s bare levels, and so the dipole, are those of its partly filled plane, and may be far from a real surface's. So may the line-up, where the crystals hardly bond."]}, "run_times": ["structure search with the learned potential PET-MAD and D3 (176 atoms): 314 s on 16 vCPUs (AMD EPYC).", "r²SCAN+rVV10 potentials and edges of a bulk crystal in our DFT code (20 atoms): 10 s on 16 vCPUs (AMD EPYC).", "HSE06 band edges of a bulk crystal in our DFT code (20 atoms): 62 s on 60 vCPUs (AMD EPYC).", "r²SCAN+rVV10 potentials and edges of a bulk crystal in our DFT code (4 atoms): 4 s on 16 vCPUs (AMD EPYC).", "HSE06 band edges of a bulk crystal in our DFT code (4 atoms): 13 s on 16 vCPUs (Intel Xeon).", "r²SCAN+rVV10 relaxation of a slab in our DFT code, 5 runs (80 to 176 atoms): 158 to 4,170 s each on 16 vCPUs (AMD EPYC, Intel Xeon).", "r²SCAN+rVV10 single point of a slab in our DFT code, 4 runs (80 to 176 atoms): 72 to 472 s each on 16 vCPUs (AMD EPYC, Intel Xeon).", "r²SCAN+rVV10 relaxation of a slab in our DFT code (96 atoms): 45 s on 16 vCPUs (AMD EPYC).", "r²SCAN+rVV10 single point of a slab in our DFT code (96 atoms): 75 s on 16 vCPUs (Intel Xeon)."]}